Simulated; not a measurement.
{"material": "P6₃/mmc Tb(0001) on R-3m KLaO₂(0001)", "family": "metals on semiconductors and insulators", "design": {"substrate": "KLaO2", "film": "Tb", "fit": 1}, "method": "One abrupt interface between two stoichiometric slabs in vacuum, at 0 K, with the film strained to the substrate. Indices are on the axes of each space group's standard setting. Each crystal was relaxed beforehand in r²SCAN+rVV10 in VASP. The learned potential PET-MAD ranked its faces and endings, and with D3 chose the arrangement, and but for magnetic metals and some other magnets set the film's thinning and inner displacements and each slab's far face, which DFT holds as they are. r²SCAN+rVV10 in our DFT code (PAW, 480 eV, dipole correction) relaxed up to 6 Å on each side of the interface, and the same atoms of each slab alone, for up to three pairs of endings. The values are those of the pair with the highest work of separation less the cost of its two cuts, which is the potential's less what the bare slabs gain in DFT. Band edges are those of the unstrained bulk crystals in HSE06, plus any spin–orbit shift from r²SCAN in VASP, lined up by the atoms' potentials in each slab's middle, and followed to the interface along any field there.", "check_against_measurements": {"summary": "The barriers were compared with published measurements on 249 pairs, whatever face was measured and with a pair's two barriers related by its measured gap, and were 0.45 eV off for electrons and 0.53 for holes (root mean square), with the largest misses on wide gaps. Their differences between two substrates under one metal beat predicting none, though for electrons only narrowly without the gaps of over 5 eV, but those between two metals on one substrate didn't: they were 0.44 eV off against 0.38, though 70% of those measured at 0.2 eV or more had the right sign. The works were compared with those of 62 pairs, mostly from liquid drops on ceramics or glass and then raised by 28% (the median by which the solid metals' calculated surface energies exceed their liquids' measured surface tensions), and were 0.76 J/m² too high on average, most of all on nitrides, SiC and diamond, and their differences were worse than predicting none (1.04 against 0.54 J/m²). The dipole is unchecked. Where two metals' barriers were calculated to differ by 0.65 eV or more, the measured difference was typically a third of that, so a ranking of metals is the calculation's, and may not hold in real contacts. The 25 electron barriers that were calculated at 0.6 eV or less, with 1.5 eV or more for holes, were 0.5 eV too low on average. About a fifth of the library was added after this comparison: most of its magnets, ordered alloys and semimetals, every crystal of over 24 atoms, and those with Pr, Nd or a noble gas. Eleven electron barriers with those metals, seven of them Cr's, were then 0.77 eV off, or 0.43 without Cr on BN, which was 2.2 eV too low. Three more were stopped unfinished.", "properties": {"electron barrier": {"bar": "missed, with an error in a change of substrate of 0.63 eV, against a bar of 0.40 and 1.31 for predicting no change", "least_change_taken_as_resolved": "0.65 eV"}, "hole barrier": {"bar": "missed, with an error in a change of substrate of 0.80 eV, against a bar of 0.40 and 1.71 for predicting no change", "least_change_taken_as_resolved": "0.8 eV"}}, "failed": {"a barrier's change between two metals on one substrate": "an error of 0.44 eV, against a bar of 0.40 and 0.38 for predicting no change", "work of separation": "an error in a change of 1.04 J/m², against a bar of 0.45 and 0.54 for predicting no change"}}, "known_limit": "Against measurements of liquid metals on crystals with a gap, this method's works of separation did worse than predicting no change. They are those of ideal, clean faces, and can be many times the measured ones, above all on diamond, SiC and nitrides. Where our DFT code holds a lanthanide's 4f shell in the core, it uses pslibrary's PAW files with an added f projector. That projector was set by agreement with VASP, so a repeat in VASP isn't wholly independent. Our DFT code often warns that a k-mesh, which is shifted off Γ, lacks the crystal's symmetry. For 107 bulk crystals with that warning, the HSE06 gaps were within 0.1 eV of VASP's. Its effect on the slabs is untested.", "warnings": ["The 4f electrons of Tb are held in the core, as for a trivalent atom, by pslibrary's PAW files with an added f projector that was set by agreement with VASP.", "Nothing tests how far the two crystals would react in time, or whether this interface could be grown. Other faces, endings or oxygen contents can give very different values."], "caution": "Some of these results are doubtful; see the notes after them.", "substrate": {"formula": "KLaO2", "space_group": "R-3m", "lattice_lengths_A": [3.703, 3.703, 18.497], "face": "(0001)", "cells_in_the_ending": 2, "outer_planes_before_relaxing": "K, O₂ at 1.9 Å", "on_the_relaxed_bare_face": "each element's outermost atom lies at a depth of 0.0 Å for K, 1.5 Å for O and 2.7 Å for La", "hse06_gap_eV": 5.13, "r2scan_rvv10_gap_without_spin_orbit_coupling_eV": 4.18, "spin_orbit_coupling_included": true, "bare_ionisation_energy_eV": 2.53, "bare_electron_affinity_eV": -2.6}, "film": {"formula": "Tb", "space_group": "P6_3/mmc", "lattice_lengths_A": [3.636, 3.636, 5.632], "face": "(0001)", "cells_in_the_ending": 1, "outer_planes_before_relaxing": "Tb, Tb at 2.8 Å", "note": "The lattice lengths are the unstrained crystal's, and the bare levels the strained film's.", "bare_work_function_eV": 3.31}, "fit": "2 cells of Tb(0001) on 2 of KLaO₂(0001), with [11-20] along [11-20], in 23.8 Å² and 34 atoms; the film is strained by +1.8% and +1.8% in the plane and −1.3% along its normal", "values": {"electron_barrier_eV": 4.39, "hole_barrier_eV": 0.74, "work_of_separation_J_per_m2": 0.24, "shortest_distance_across_A": 4.36, "interface_dipole_eV": 1.53}, "standard_errors": {}, "definitions": {"electron_barrier_eV": "The substrate's conduction edge less the Fermi level.", "hole_barrier_eV": "The Fermi level less the substrate's valence edge.", "work_of_separation_J_per_m2": "The energy to part the interface into two relaxed slabs, with the film still strained.", "shortest_distance_across_A": "The shortest distance between an atom of the substrate and one of the film.", "interface_dipole_eV": "How far joining raises the film's levels against the substrate's, from where a common vacuum level puts them."}, "search": ["the learned potential PET-MAD, with D3's dispersion, relaxed 32 placings, and has a work of separation of 0.49 J/m² for this one", "KLaO₂(0001) is made neutral by a partly filled outer plane, and ends, before relaxing and in 2 cells of its face, in K, O₂ at 1.9 Å", "Tb ends, before relaxing and in one cell of its face, in Tb, Tb at 2.8 Å", "the potential has no spin, and was given Y in place of Tb"], "other_endings": [], "bonding": "shortest distance across 4.36 Å (Tb–K, the film's atom first); contacts within 1.17 times their covalent radii and 0.7 Å of both atoms' shortest: Tb–K 8.4 per nm² at 4.36–4.37 Å", "structure": {"cell_A": [[-1.852, 3.207, 0.0], [-5.555, -3.207, 0.0], [0.0, 0.0, 46.08]], "symbols": "K O O La La O O K K O O La La O O K K O O La La O O K Tb Tb Tb Tb Tb Tb Tb Tb Tb Tb", "substrate_atoms": 24, "positions_from_the_learned_potential_A": [[-3.87, -0.1, 6.6], [-5.5, -1.03, 8.36], [-1.96, -1.13, 8.17], [-1.85, 1.08, 9.31], [-3.72, -2.14, 9.55], [-3.66, 0.03, 10.68], [-1.91, 3.17, 10.6], [-3.7, 2.14, 12.51], [-5.55, -1.07, 12.51], [-5.55, 1.07, 14.39], [-1.85, 1.07, 14.39], [-7.41, 0.0, 15.59], [-3.7, 0.0, 15.59], [-3.7, 2.14, 16.79], [-5.55, -1.07, 16.79], [-1.85, 1.07, 18.67], [-5.55, 1.07, 18.67], [-3.74, -0.03, 20.44], [-5.5, -3.17, 20.53], [-5.57, -1.08, 21.86], [-3.7, 2.13, 21.61], [-1.92, 1.02, 22.75], [-5.45, 1.13, 22.94], [-3.52, 0.11, 24.63], [-6.32, -1.5, 39.48], [-0.77, -0.42, 36.78], [-6.33, -1.49, 33.95], [-0.76, -0.42, 31.1], [-6.33, -1.5, 28.31], [-2.62, -1.5, 39.48], [-4.48, -0.42, 36.78], [-2.63, -1.49, 33.95], [-4.49, -0.44, 31.14], [-2.64, -1.5, 28.47]], "relaxed_positions_A": [[-3.87, -0.1, 6.6], [-5.5, -1.03, 8.36], [-1.96, -1.13, 8.17], [-1.85, 1.08, 9.31], [-3.72, -2.14, 9.55], [-3.66, 0.03, 10.68], [-1.91, 3.17, 10.6], [-3.7, 2.14, 12.51], [-5.55, -1.07, 12.51], [-5.55, 1.07, 14.39], [-1.85, 1.07, 14.39], [-7.41, 0.0, 15.59], [-3.7, 0.0, 15.59], [-3.7, 2.14, 16.79], [-5.55, -1.07, 16.79], [-1.85, 1.07, 18.67], [-5.55, 1.07, 18.67], [-3.76, -0.03, 20.5], [-5.49, -3.17, 20.6], [-5.57, -1.08, 21.89], [-3.69, 2.14, 21.62], [-1.93, 1.02, 22.81], [-5.43, 1.14, 23.01], [-3.54, 0.1, 24.59], [-6.3, -1.49, 39.42], [-0.75, -0.42, 36.72], [-6.31, -1.49, 33.9], [-0.76, -0.42, 31.07], [-6.32, -1.49, 28.25], [-2.59, -1.49, 39.42], [-4.45, -0.42, 36.72], [-2.61, -1.49, 33.9], [-4.48, -0.43, 31.15], [-2.65, -1.51, 28.54]], "largest_force_eV_per_A": 0.042}, "notes_on_the_results": {"warnings": ["Alone, the slab of KLaO₂ has states deep in its gap, as a face that isn't fully reconstructed does. Its bare levels, the dipole and the work may therefore be far from a real surface's, and so may the line-up where the crystals hardly bond."]}, "run_times": ["structure search with the learned potential PET-MAD and D3 (34 atoms): 73 s on 16 vCPUs (AMD EPYC).", "r²SCAN+rVV10 potentials and edges of a bulk crystal in our DFT code (4 atoms): 4 s on 16 vCPUs (AMD EPYC).", "HSE06 band edges of a bulk crystal in our DFT code (4 atoms): 6 s on 16 vCPUs (AMD EPYC).", "r²SCAN+rVV10 relaxation of a slab in our DFT code, 3 runs (10 to 34 atoms): 18 to 233 s each on 16 vCPUs (Intel Xeon).", "r²SCAN+rVV10 single point of a slab in our DFT code, 3 runs (10 to 34 atoms): 25 to 321 s each on 16 vCPUs (Intel Xeon)."]}